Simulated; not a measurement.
{"formula": "Ba4MgRe2O12", "space_group": "R3m", "property": "Bader charges", "method": {"name": "r²SCAN, with Bader's analysis of the density", "program": "our DFT code", "known_error": "In our tests on over 100 crystals, our DFT code's and VASP's mean charges of an element differed by 0.01 e in the median, and by about 0.3 e at most, in perchlorates, where our DFT code's match a calculation with all the electrons."}, "notes": ["Sites are numbered by element in the order of the structure's list, and are given only where an element's atoms differ by 0.05 e or more.", "A Bader charge is not an oxidation state: in a salt it's usually smaller, and in an alloy it also counts how the atoms share the space.", "Our own script averages the atoms' charges, and gives any maximum of the density on a bond between two like atoms of a non-metal or metalloid to those atoms.", "The values leave out spin–orbit coupling.", "The remaining notes are on the crystal's structure and ground state.", "The gap in r²SCAN is typically 20 to 30% too narrow, by our tests."], "structure": {"cell": {"a": 5.776, "c": 28.231}, "sites": [["Ba", "3a", 0, 0, 0], ["Ba", "3a", 0, 0, 0.1587], ["Ba", "3a", 0, 0, 0.413], ["Ba", "3a", 0, 0, 0.5718], ["Mg", "3a", 0, 0, 0.8751], ["Re", "3a", 0, 0, 0.2849], ["Re", "3a", 0, 0, 0.7771], ["O", "9b", 0.1523, 0.8477, 0.3196], ["O", "9b", 0.1571, 0.8429, 0.7448], ["O", "9b", 0.1773, 0.8227, 0.91], ["O", "9b", 0.1835, 0.8165, 0.488]], "relaxed_in": "r²SCAN", "starting_structure": "a guess, made by putting other elements into another crystal's structure, and relaxing or resizing it with learned potentials"}, "values": {"mean_charges_e": {"Ba": 1.64, "Mg": 1.75, "Re": 3.06, "O": -1.2}, "charges_of_unlike_sites_e": {"Ba1": 1.67, "Ba2": 1.62, "Ba3": 1.63, "Ba4": 1.64, "O1": -1.08, "O2": -1.1, "O3": -1.33, "O4": -1.3}, "mean_basin_volumes_Å3": {"Ba": 22.2, "Mg": 4.5, "Re": 8.5, "O": 13.5}}, "ground_state": {"method": "r²SCAN", "program": "our DFT code", "energy_above_hull_meV_per_atom": 0, "magnetic_order": "none"}, "run_times": {"this_property": ["Our DFT code, r²SCAN single point with Bader charges (19 atoms, 196 k-points): 59 s on 4 vCPUs (Intel Xeon)."]}}